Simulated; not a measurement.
{"formula": "Sr8Al3", "space_group": "P-1", "property": "Bader charges", "method": {"name": "r²SCAN, with Bader's analysis of the density", "program": "our DFT code", "known_error": "In our tests on over 100 crystals, our DFT code's and VASP's mean charges of an element differed by 0.01 e in the median, and by about 0.3 e at most, in perchlorates, where our DFT code's match a calculation with all the electrons."}, "notes": ["Sites are numbered by element in the order of the structure's list, and are given only where an element's atoms differ by 0.05 e or more.", "A Bader charge is not an oxidation state: in a salt it's usually smaller, and in an alloy it also counts how the atoms share the space.", "Our own script averages the atoms' charges, and gives any maximum of the density on a bond between two like atoms of a non-metal or metalloid to those atoms.", "Electrons between the atoms, as in an electride, count as an atom's unless the density has a maximum there."], "caution": "The crystal's structure or ground state is in some doubt; see the notes after the results.", "structure": {"cell": {"a": 10.168, "b": 10.207, "c": 10.291, "alpha": 98.98, "beta": 100.98, "gamma": 119.86}, "sites": [["Sr", "2i", 0.0322, 0.6999, 0.1476], ["Sr", "2i", 0.0501, 0.7155, 0.7968], ["Sr", "2i", 0.1716, 0.1211, 0.3893], ["Sr", "2i", 0.2017, 0.4923, 0.6095], ["Sr", "2i", 0.2756, 0.1514, 0.8009], ["Sr", "2i", 0.377, 0.4012, 0.1511], ["Sr", "2i", 0.4173, 0.7662, 0.3963], ["Sr", "2i", 0.4655, 0.0613, 0.17], ["Al", "1a", 0, 0, 0], ["Al", "1h", 0.5, 0.5, 0.5], ["Al", "2i", 0.1773, 0.8411, 0.5278], ["Al", "2i", 0.3272, 0.665, 0]], "relaxed_in": "r²SCAN", "starting_structure": "a guess, made by putting other elements into another crystal's structure, and relaxing or resizing it with learned potentials"}, "values": {"mean_charges_e": {"Sr": 1.1, "Al": -2.92}, "charges_of_unlike_sites_e": {"Sr1": 1.12, "Sr2": 1.04, "Sr3": 1.12, "Sr4": 1.13, "Sr5": 1.02, "Sr6": 1.14, "Sr7": 1.12, "Sr8": 1.08, "Al1": -2.86, "Al2": -3.22, "Al3": -2.89, "Al4": -2.84}, "mean_basin_volumes_Å3": {"Sr": 27.4, "Al": 71.7}}, "ground_state": {"method": "r²SCAN", "program": "our DFT code", "energy_above_hull_meV_per_atom": 30, "magnetic_order": "antiferromagnetic"}, "notes_on_the_results": {"notes": ["The remaining notes are on the crystal's structure and ground state.", "DFT often gives a metal weak moments that the real one lacks, so this one's may not be real."]}, "run_times": {"this_property": ["Our DFT code, r²SCAN single point with Bader charges, 2 runs (44 atoms, 75 k-points, spin-polarised): 24 to 47 min each on 16 vCPUs (AMD EPYC)."]}}